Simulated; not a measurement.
{"property": "XPS core-level shifts at a defect", "host": "zinc-blende InP", "formula": "InP", "space_group": "F-43m", "defect": "O on a site of P next to O on a site of P", "symbol": "O_P–O_P(+2)", "charge": 2, "method": "Every value is calculated by DFT, and not measured, in the plane-wave PAW program VASP 6.6.1. The cell has 216 sites, on a lattice from r²SCAN in our DFT code, with one mean-value k-point, a cutoff of 410 eV and the PAW files In, O and P_GW. The start is the lowest state of this charge in an earlier search of many sites, shapes and spins, in r²SCAN and HSE06. Its relaxation is in the meta-GGA r²SCAN, as a closed shell. The warm-ups start from neutral atoms' density, which in a charged cell draws a harmless warning from VASP's mixer (BRMIX).", "no_result_in_r²SCAN": "Its relaxation stopped with forces of 0.09 eV/Å. So no shift is given, which doesn't show that the real defect lacks this charge.", "run_times": ["r²SCAN relaxation in VASP, with no result: 23,001 s on 16 vCPUs (Intel Xeon).", "r²SCAN relaxation in VASP, with no result: 8,387 s on 32 vCPUs (Intel Xeon).", "r²SCAN relaxation of the perfect cell in VASP, with core levels (216 atoms): 463 s on 16 vCPUs (Intel Xeon).", "r²SCAN relaxation in VASP, with core levels and a triplet's single point (216 atoms): 2,052 s on 16 vCPUs (AMD EPYC)."]}